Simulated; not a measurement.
{"subject": "Diffusion of Ir along the (10-11)[1-210] symmetric tilt boundary of Ru (hcp)", "series": ["Solutes and the host's own atoms diffusing along the (10-11)[1-210] symmetric tilt boundary of Ru (hcp), in which the moving element changes", "Diffusion of Ir along grain boundaries of Ru (hcp), in which the boundary changes", "Diffusion of Ir along the (10-11)[1-210] symmetric tilt boundary of metals, in which the host changes"], "method": "Plane-wave PAW r²SCAN, at a cutoff of 570 eV, with no spin–orbit coupling, zero-point energy, tunnelling or entropy. The periodic cell has 140 sites and one defect, 8.3 Å from its images. Its size is fixed, as are the atoms at its second boundary, 14.4 Å away. The perfect crystal's cell has 96 sites, and meshes that are about as dense. A learned potential proposed the defect's forms and the hops between them, some of several atoms at once, within about 4.5 Å of the boundary. An optimiser of ours then relaxed on r²SCAN's forces the forms that might be lowest, and the forms and saddles of the lowest routes, aiming at 0.03 eV/Å, on 6 k-points and with a Gaussian smearing of 0.25 eV. Those runs had no spin. It passed by those of the host's hops that the potential, corrected by the case's DFT results, put about 0.3 eV or more under their route's top. Hops in which atoms pass from site to site in a ring round the cell were left out. Each relaxed hop was traced from end to end, in steps that move no atom by more than about 1 Å, so a short one may have no points but its ends and its top. No frequencies were calculated. Each energy is a single point on 29 k-points, with a search for lower electronic states, extrapolated from a smearing of 0.15 eV. There the program solves a few k-points and interpolates to the rest, and the search's trials take a coarser mesh. The other methods are such single points on r²SCAN's deciding structures, on 29 k-points, scaled to their own volume of Ru: PBEsol (360 eV, lengths × 0.9954) and RPBE (360 eV, lengths × 1.0116). Lengths, charges and moments are r²SCAN's. A route is a chain of hops that carries Ir on without end, at least partly along the named direction, and its migration barrier is its highest point over that defect's lowest form. A guest and its vacancy or extra atom travel together, within about half the cell's width, so routes on which they part are left out. Each activation energy counts from the lowest state in its own cell, so where the boundary binds the mover it can have a higher one than the crystal and still carry more. An activation energy adds the cost of forming that defect from the lowest state of Ir in the same cell, with the host's atoms taken from or given to the perfect crystal.", "known_errors": "In random cases without a gap, a second search, twice as hard and on another potential, changed the easiest direction's value by 0.03 eV on average (2% of the mean value), and by over 0.1 eV in 4 of 32, and the other direction's by 0.02 eV on average (1% of the mean value), and by over 0.1 eV in 3 of 32. In tests, mostly of metals' grain boundaries, a new search in a cell of about twice the area changed the easiest direction's value by 0.15 eV on average (8% of the mean value), and by over 0.1 eV in 7 of 12, and the other direction's by 0.13 eV on average (6% of the mean value), and by over 0.1 eV in 3 of 11. One ordered boundary or interface at 0 K isn't a real one, which is more disordered and has many routes.", "lab_check": "This sort missed its lab check, of activation energies in metals. Differences between guests in one metal were off by 0.41 eV, or 148% of their measured size. Differences between metals' self-diffusion were off by 0.50 eV, or 54% of their measured size. Most guests' measurements are of the triple product, which includes segregation, and were compared with the route's top over the guest in the perfect crystal. The median of three of our higher-energy boundaries stood for a polycrystal. Each was taken in its easiest direction, though a real polycrystal needs the harder ones too.", "clean_boundary": {"method": "r²SCAN", "crystal": "hcp", "disorientation_deg": 57.59, "energy_J_m2": 0.591, "excess_volume_A": 0.06, "work_of_separation_J_m2": 5.73, "roomiest_hole_radius_A": 1.89, "roomiest_hole_radius_in_the_bulk_A": 1.89, "repeat_in_coincidence_cells": 1, "found_by": "A search of 1,969 trials on interatomic potentials, ranked by the learned PET-MAD, varied the grains' slide, the boundary's number of atoms and its repeat, at the crystal's composition. r²SCAN relaxed the lowest candidates, and this is the lowest of those that ended soundly, or the simplest that ties with it."}, "in_the_perfect_crystal": [{"defect": "Ir on a site", "searched": {"PET-MAD": {"starts": 5, "forms": 1}, "r²SCAN": {"forms": 1}}, "forms": [{"form": "A", "Ir": {"neighbours_A": {"Ru": [2.65, 2.65, 2.65, 2.65, 2.65, 2.65, 2.71, 2.71, 2.71, 2.71, 2.71, 2.71]}, "next_atom_beyond_those_A": 3.78, "Voronoi_volume_A3": 13.6, "from_the_nearest_Ru_site_A": 0.0, "Bader_charge_e": -0.43}, "over_the_lowest_form_eV": {"r²SCAN": 0.0}}], "lowest_form_over_the_lowest_state_of_Ir_here_eV": {"r²SCAN": 0.0, "PBEsol": 0.0, "RPBE": 0.0}}, {"defect": "Ir in place of Ru, with one Ru vacancy", "searched": {"PET-MAD": {"starts": 40, "forms": 11, "paths": 33}, "r²SCAN": {"forms": 10, "paths": 3, "further_tops_looked_at": 1}}, "forms": [{"form": "A", "Ir": {"neighbours_A": {"Ru": [2.64, 2.64, 2.64, 2.65, 2.66, 2.66, 2.69, 2.7, 2.71, 2.72, 2.73]}, "next_atom_beyond_those_A": 3.75, "Voronoi_volume_A3": 14.6, "from_the_nearest_Ru_site_A": 0.01, "Bader_charge_e": -0.43}, "emptiest_Ru_site_before_it_was_emptied": {"neighbours_A": {"Ru": [2.64, 2.64, 2.64, 2.64, 2.64, 2.64, 2.7, 2.7, 2.7, 2.7, 2.7, 2.7]}, "next_atom_beyond_those_A": 3.78, "Voronoi_volume_A3": 13.5}, "nearest_atom_to_that_site_now_A": 2.61, "Ir_to_that_A": 2.69, "over_the_lowest_form_eV": {"r²SCAN": 0.0}}, {"form": "B", "Ir": {"neighbours_A": {"Ru": [2.64, 2.64, 2.64, 2.65, 2.65, 2.67, 2.67, 2.7, 2.7, 2.74, 2.74]}, "next_atom_beyond_those_A": 3.76, "Voronoi_volume_A3": 14.7, "from_the_nearest_Ru_site_A": 0.03, "Bader_charge_e": -0.42}, "emptiest_Ru_site_before_it_was_emptied": {"neighbours_A": {"Ru": [2.64, 2.64, 2.64, 2.64, 2.64, 2.64, 2.7, 2.7, 2.7, 2.7, 2.7, 2.7]}, "next_atom_beyond_those_A": 3.78, "Voronoi_volume_A3": 13.5}, "nearest_atom_to_that_site_now_A": 2.61, "Ir_to_that_A": 2.61, "over_the_lowest_form_eV": {"r²SCAN": 0.02}}, {"form": "C", "Ir": {"neighbours_A": {"Ru": [2.64, 2.64, 2.65, 2.66, 2.66, 2.66, 2.7, 2.7, 2.71, 2.71, 2.71, 2.72]}, "next_atom_beyond_those_A": 3.78, "Voronoi_volume_A3": 13.6, "from_the_nearest_Ru_site_A": 0.02, "Bader_charge_e": -0.45}, "emptiest_Ru_site_before_it_was_emptied": {"neighbours_A": {"Ru": [2.64, 2.64, 2.64, 2.64, 2.64, 2.64, 2.7, 2.7, 2.7, 2.7, 2.7, 2.7]}, "next_atom_beyond_those_A": 3.78, "Voronoi_volume_A3": 13.5}, "nearest_atom_to_that_site_now_A": 2.61, "Ir_to_that_A": 3.77, "over_the_lowest_form_eV": {"r²SCAN": 0.08}}], "lowest_form_over_the_lowest_state_of_Ir_here_eV": {"r²SCAN": 2.78, "PBEsol": 3.01, "RPBE": 2.62}, "main_hops": [{"hop": 1, "between_forms": ["A", "A"], "atoms_that_move_A": [["Ru", 2.68]], "Ru_at_the_top": {"neighbours_A": {"Ru": [2.43, 2.43, 2.51, 2.83, 2.83, 2.83, 2.83], "Ir": [2.44]}, "next_atom_beyond_those_A": 3.51, "Voronoi_volume_A3": 16.8, "Bader_charge_e": 0.13}, "top_over_its_two_ends_eV": {"r²SCAN": [2.52, 2.52]}, "top_over_the_lowest_form_eV": {"r²SCAN": 2.52}}, {"hop": 2, "between_forms": ["A", "A"], "atoms_that_move_A": [["Ir", 2.68]], "Ir_at_the_top": {"neighbours_A": {"Ru": [2.42, 2.46, 2.46, 2.56, 2.79, 2.79, 2.79, 2.79]}, "next_atom_beyond_those_A": 3.48, "Voronoi_volume_A3": 16.8, "Bader_charge_e": -0.31}, "top_over_its_two_ends_eV": {"r²SCAN": [2.61, 2.61]}, "top_over_the_lowest_form_eV": {"r²SCAN": 2.61}}], "lowest_route_in_any_direction": {"hops_in_a_repeat": 4, "repeat_A": 2.7, "highest_hop": 2, "migration_barrier_eV": {"r²SCAN": 2.61, "PBEsol": 2.69, "RPBE": 2.4}}}, {"defect": "Ir as an interstitial, or on a site beside an interstitial Ru atom", "not_calculated": "The learned potential put this defect's forms, and any routes that it found, over 1 eV above another's."}], "at_the_boundary": [{"defect": "Ir on a site", "searched": {"PET-MAD": {"starts": 22, "forms": 6}, "r²SCAN": {"forms": 6}}, "forms": [{"form": "A", "Ir": {"height_A": 3.98, "neighbours_A": {"Ru": [2.64, 2.64, 2.65, 2.65, 2.65, 2.65, 2.7, 2.7, 2.71, 2.71, 2.72, 2.72]}, "next_atom_beyond_those_A": 3.78, "Voronoi_volume_A3": 13.6, "from_the_nearest_Ru_site_A": 0.01, "Bader_charge_e": -0.44}, "over_the_lowest_form_eV": {"r²SCAN": 0.0}}, {"form": "B", "Ir": {"height_A": 1.89, "neighbours_A": {"Ru": [2.62, 2.62, 2.62, 2.69, 2.69, 2.7, 2.71, 2.71, 2.72, 2.72, 2.74, 2.74]}, "next_atom_beyond_those_A": 3.75, "Voronoi_volume_A3": 13.8, "from_the_nearest_Ru_site_A": 0.02, "Bader_charge_e": -0.44}, "over_the_lowest_form_eV": {"r²SCAN": 0.01}}, {"form": "C", "Ir": {"height_A": 4.3, "neighbours_A": {"Ru": [2.65, 2.65, 2.65, 2.66, 2.66, 2.69, 2.69, 2.69, 2.71, 2.71, 2.72, 2.72]}, "next_atom_beyond_those_A": 3.78, "Voronoi_volume_A3": 13.6, "from_the_nearest_Ru_site_A": 0.01, "Bader_charge_e": -0.43}, "over_the_lowest_form_eV": {"r²SCAN": 0.02}}], "lowest_form_over_the_lowest_state_of_Ir_here_eV": {"r²SCAN": 0.0, "PBEsol": 0.0, "RPBE": 0.0}}, {"defect": "Ir in place of Ru, with one Ru vacancy", "searched": {"PET-MAD": {"starts": 134, "forms": 113, "paths": 242}, "r²SCAN": {"forms": 24, "paths": 11, "further_tops_looked_at": 2}}, "forms": [{"form": "A", "Ir": {"height_A": 1.86, "neighbours_A": {"Ru": [2.6, 2.63, 2.66, 2.68, 2.68, 2.69, 2.71, 2.71, 2.72, 2.72, 2.72]}, "next_atom_beyond_those_A": 3.74, "Voronoi_volume_A3": 14.6, "from_the_nearest_Ru_site_A": 0.03, "Bader_charge_e": -0.44}, "emptiest_Ru_site_before_it_was_emptied": {"height_A": 0.0, "neighbours_A": {"Ru": [2.53, 2.53, 2.61, 2.61, 2.61, 2.61, 2.62, 2.62, 2.62, 2.7, 2.7]}, "next_atom_beyond_those_A": 3.7, "Voronoi_volume_A3": 13.0}, "nearest_atom_to_that_site_now_A": 2.41, "Ir_to_that_A": 2.59, "over_the_lowest_form_eV": {"r²SCAN": 0.0}}, {"form": "B", "Ir": {"height_A": 2.16, "neighbours_A": {"Ru": [2.61, 2.66, 2.66, 2.7, 2.7, 2.7, 2.7, 2.75, 2.75, 2.76, 2.76]}, "next_atom_beyond_those_A": 3.61, "Voronoi_volume_A3": 15.2, "from_the_nearest_Ru_site_A": 0.12, "Bader_charge_e": -0.41}, "emptiest_Ru_site_before_it_was_emptied": {"height_A": 0.0, "neighbours_A": {"Ru": [2.53, 2.53, 2.61, 2.61, 2.61, 2.61, 2.62, 2.62, 2.62, 2.7, 2.7]}, "next_atom_beyond_those_A": 3.7, "Voronoi_volume_A3": 13.0}, "nearest_atom_to_that_site_now_A": 2.41, "Ir_to_that_A": 2.41, "over_the_lowest_form_eV": {"r²SCAN": 0.02}}, {"form": "C", "Ir": {"height_A": 0.0, "neighbours_A": {"Ru": [2.6, 2.62, 2.65, 2.68, 2.68, 2.76, 2.77, 2.78, 2.78, 2.79, 2.89, 2.9]}, "next_atom_beyond_those_A": 3.76, "Voronoi_volume_A3": 14.9, "from_the_nearest_Ru_site_A": 0.07, "Bader_charge_e": -0.44}, "emptiest_Ru_site_before_it_was_emptied": {"height_A": 0.0, "neighbours_A": {"Ru": [2.53, 2.53, 2.61, 2.61, 2.61, 2.61, 2.62, 2.62, 2.62, 2.7, 2.7]}, "next_atom_beyond_those_A": 3.7, "Voronoi_volume_A3": 13.0}, "nearest_atom_to_that_site_now_A": 2.41, "Ir_to_that_A": 2.56, "over_the_lowest_form_eV": {"r²SCAN": 0.05}}, {"form": "D", "Ir": {"height_A": 0.0, "neighbours_A": {"Ru": [2.53, 2.53, 2.6, 2.6, 2.62, 2.63, 2.63, 2.63, 2.66, 2.71]}, "next_atom_beyond_those_A": 3.61, "Voronoi_volume_A3": 14.0, "from_the_nearest_Ru_site_A": 0.02, "Bader_charge_e": -0.43}, "emptiest_Ru_site_before_it_was_emptied": {"height_A": 0.0, "neighbours_A": {"Ru": [2.53, 2.53, 2.61, 2.61, 2.61, 2.61, 2.62, 2.62, 2.62, 2.7, 2.7]}, "next_atom_beyond_those_A": 3.7, "Voronoi_volume_A3": 13.0}, "nearest_atom_to_that_site_now_A": 2.42, "Ir_to_that_A": 2.68, "over_the_lowest_form_eV": {"r²SCAN": 0.06}}, {"form": "E", "Ir": {"height_A": 0.03, "neighbours_A": {"Ru": [2.52, 2.55, 2.61, 2.62, 2.62, 2.63, 2.63, 2.63, 2.63, 2.7, 2.71]}, "next_atom_beyond_those_A": 3.67, "Voronoi_volume_A3": 13.2, "from_the_nearest_Ru_site_A": 0.03, "Bader_charge_e": -0.44}, "emptiest_Ru_site_before_it_was_emptied": {"height_A": 2.28, "neighbours_A": {"Ru": [2.53, 2.61, 2.63, 2.63, 2.68, 2.68, 2.68, 2.68, 2.7, 2.7, 2.89, 2.89]}, "next_atom_beyond_those_A": 3.7, "Voronoi_volume_A3": 13.7}, "nearest_atom_to_that_site_now_A": 2.4, "Ir_to_that_A": 3.68, "over_the_lowest_form_eV": {"r²SCAN": 0.57}}, {"form": "F", "Ir": {"height_A": 0.06, "neighbours_A": {"Ru": [2.52, 2.58, 2.58, 2.59, 2.61, 2.62, 2.62, 2.66, 2.68, 2.75]}, "next_atom_beyond_those_A": 3.63, "Voronoi_volume_A3": 14.3, "from_the_nearest_Ru_site_A": 0.1, "Bader_charge_e": -0.42}, "emptiest_Ru_site_before_it_was_emptied": {"height_A": 1.88, "neighbours_A": {"Ru": [2.61, 2.61, 2.61, 2.67, 2.68, 2.68, 2.7, 2.7, 2.72, 2.72, 2.72, 2.72]}, "next_atom_beyond_those_A": 3.76, "Voronoi_volume_A3": 13.6}, "nearest_atom_to_that_site_now_A": 2.51, "Ir_to_that_A": 2.51, "over_the_lowest_form_eV": {"r²SCAN": 0.62}}, {"form": "G", "Ir": {"height_A": 0.0, "neighbours_A": {"Ru": [2.4, 2.4, 2.46, 2.73, 2.73, 2.73, 2.74, 2.79, 2.79]}, "next_atom_beyond_those_A": 3.51, "Voronoi_volume_A3": 15.6, "from_the_nearest_Ru_site_A": 1.34, "Bader_charge_e": -0.34}, "emptiest_Ru_site_before_it_was_emptied": {"height_A": 0.0, "neighbours_A": {"Ru": [2.53, 2.53, 2.61, 2.61, 2.61, 2.61, 2.62, 2.62, 2.62, 2.7, 2.7]}, "next_atom_beyond_those_A": 3.7, "Voronoi_volume_A3": 13.0}, "nearest_atom_to_that_site_now_A": 1.36, "Ir_to_that_A": 1.36, "over_the_lowest_form_eV": {"r²SCAN": 1.74}}], "lowest_form_over_the_lowest_state_of_Ir_here_eV": {"r²SCAN": 1.88, "PBEsol": 2.06, "RPBE": 1.79}, "main_hops": [{"hop": 1, "between_forms": ["D", "G"], "atoms_that_move_A": [["Ir", 1.32]], "Ir_at_the_top": {"height_A": 0.0, "neighbours_A": {"Ru": [2.42, 2.42, 2.47, 2.69, 2.69, 2.76, 2.8, 2.8, 2.89]}, "next_atom_beyond_those_A": 3.32, "Voronoi_volume_A3": 15.6, "Bader_charge_e": -0.36}, "top_over_its_two_ends_eV": {"r²SCAN": [1.68, 0.0]}, "top_over_the_lowest_form_eV": {"r²SCAN": 1.74}}, {"hop": 2, "between_forms": ["D", "E"], "atoms_that_move_A": [["Ru", 2.29]], "Ru_at_the_top": {"height_A": 0.99, "neighbours_A": {"Ru": [2.51, 2.52, 2.52, 2.53]}, "next_atom_beyond_those_A": 2.86, "Voronoi_volume_A3": 17.0, "Bader_charge_e": 0.06, "moment_muB": 0.53}, "top_over_its_two_ends_eV": {"r²SCAN": [1.91, 1.4]}, "top_over_the_lowest_form_eV": {"r²SCAN": 1.97}}, {"hop": 3, "between_forms": ["A", "F"], "atoms_that_move_A": [["Ir", 2.49]], "Ir_at_the_top": {"height_A": 0.77, "neighbours_A": {"Ru": [2.4, 2.47, 2.48, 2.54, 2.73, 2.83, 2.89, 2.9]}, "next_atom_beyond_those_A": 3.44, "Voronoi_volume_A3": 16.7, "Bader_charge_e": -0.33}, "top_over_its_two_ends_eV": {"r²SCAN": [2.72, 2.1]}, "top_over_the_lowest_form_eV": {"r²SCAN": 2.72}}], "lowest_route_along_[1-210]": {"hops_in_a_repeat": 6, "repeat_A": {"[1-210]": 2.7, "[10-1-2]": 0.0}, "highest_hop": 2, "migration_barrier_eV": {"r²SCAN": 1.97, "PBEsol": 2.01, "RPBE": 1.79}}, "lowest_route_along_[10-1-2]": {"hops_in_a_repeat": 18, "repeat_A": {"[1-210]": 1.35, "[10-1-2]": 4.86}, "highest_hop": 3, "migration_barrier_eV": {"r²SCAN": 2.72, "PBEsol": 2.8, "RPBE": 2.49}}}, {"defect": "Ir as an interstitial, or on a site beside an interstitial Ru atom", "not_calculated": "The learned potential put this defect's forms, and any routes that it found, over 1 eV above another's."}], "result": {"in the perfect crystal": {"carried_in_r²SCAN_by": "Ir in place of Ru, with one Ru vacancy", "activation_energy_eV": {"r²SCAN": 5.39, "PBEsol": 5.7, "RPBE": 5.02}}, "along [1-210]": {"carried_in_r²SCAN_by": "Ir in place of Ru, with one Ru vacancy", "activation_energy_eV": {"r²SCAN": 3.85, "PBEsol": 4.08, "RPBE": 3.59}}, "along [10-1-2]": {"carried_in_r²SCAN_by": "Ir in place of Ru, with one Ru vacancy", "activation_energy_eV": {"r²SCAN": 4.6, "PBEsol": 4.87, "RPBE": 4.28}}, "segregation_energy_eV_negative_if_bound": {"r²SCAN": 0.0, "PBEsol": -0.01, "RPBE": -0.01}, "easiest_top_over_the_lowest_state_in_the_perfect_crystal_eV": {"r²SCAN": 3.85, "PBEsol": 4.07, "RPBE": 3.58}, "easiest_direction_less_the_perfect_crystal_eV": {"r²SCAN": -1.54, "PBEsol": -1.62, "RPBE": -1.43}, "agreement": "The methods agree on the sign. In r²SCAN, PBEsol and RPBE the activation energy is lower along the boundary. They span 0.19 eV, or 12% of the largest.", "with_the_segregation_energy_counted": {"about": "That difference plus the segregation energy is the change in the activation energy of the flux of Ir, while it's dilute and in equilibrium with the perfect crystal. A strongly bound one soon fills its sites, and then gains less.", "easiest_direction_less_the_perfect_crystal_eV": {"r²SCAN": -1.54, "PBEsol": -1.63, "RPBE": -1.44}, "agreement": "The methods agree on the sign. In r²SCAN, PBEsol and RPBE that flux has a lower activation energy along the boundary. They span 0.19 eV, or 12% of the largest."}, "log10_rates": {"about": "The common logarithm of (kT/h) exp(−E/kT), per second, with that activation energy as E. The prefactor is assumed, and entropies and correlation are left out, so it may be off by a few powers of ten.", "at_100_C": {"easiest direction": {"r²SCAN": -39.1, "PBEsol": -42.2, "RPBE": -35.6, "spread": 6.6}, "perfect crystal": {"r²SCAN": -59.9, "PBEsol": -64.1, "RPBE": -54.9, "spread": 9.2}}, "at_400_C": {"easiest direction": {"r²SCAN": -15.7, "PBEsol": -17.4, "RPBE": -13.7, "spread": 3.7}, "perfect crystal": {"r²SCAN": -27.2, "PBEsol": -29.5, "RPBE": -24.4, "spread": 5.1}}}}, "structures": {"of": "Ir in place of Ru, with one Ru vacancy, at the boundary, relaxed in r²SCAN", "cell_A": [[6.7603, -4.8633, 0.0], [6.7603, 4.8633, 0.0], [0.0, 0.0, 28.8611]], "boundary_at_z_A": 14.43, "symbols": "Ru Ru Ru Ru Ru Ru Ru Ru Ru Ru Ru Ru Ru Ru Ru Ru Ru Ru Ru Ru Ru Ru Ru Ru Ru Ru Ru Ru Ru Ru Ru Ru Ru Ru Ru Ru Ru Ru Ru Ru Ru Ru Ru Ru Ru Ru Ru Ru Ru Ru Ru Ru Ru Ru Ru Ru Ru Ru Ru Ru Ru Ru Ru Ru Ru Ru Ru Ru Ru Ru Ru Ru Ru Ru Ru Ru Ru Ru Ru Ru Ru Ru Ru Ru Ru Ru Ru Ru Ru Ru Ru Ru Ru Ru Ru Ru Ru Ru Ru Ru Ru Ru Ru Ru Ru Ru Ru Ru Ru Ru Ru Ru Ru Ru Ru Ru Ru Ru Ru Ru Ru Ru Ru Ru Ru Ru Ru Ru Ru Ru Ru Ru Ru Ru Ru Ru Ru Ru Ir", "lowest_form_A": [[2.03, 2.2, 0.0], [0.68, 4.43, 0.0], [0.68, 0.77, 1.88], [0.68, 0.77, 26.98], [4.73, 2.2, 0.0], [3.38, 4.43, 0.0], [3.38, 0.77, 1.88], [3.38, 0.77, 26.98], [7.44, 2.2, 0.0], [6.08, 4.43, 0.0], [6.08, 0.77, 1.88], [6.08, 0.77, 26.98], [10.14, 2.2, 0.0], [8.79, 4.43, 0.0], [8.79, 0.77, 1.88], [8.79, 0.77, 26.98], [12.84, 2.2, 0.0], [11.49, 4.43, 0.0], [11.49, 0.77, 1.88], [11.49, 0.77, 26.98], [0.68, 3.34, 2.28], [2.03, 1.85, 3.98], [-0.68, 4.47, 4.3], [0.67, 2.98, 6.03], [2.02, 0.74, 6.38], [-0.68, 4.12, 8.07], [0.67, 1.87, 8.43], [2.02, 0.37, 10.15], [-0.68, 2.99, 10.47], [0.67, 1.49, 12.16], [-0.68, 2.65, 14.44], [0.7, 0.41, 14.43], [0.67, 4.1, 16.31], [0.67, 1.51, 16.69], [-0.68, 2.99, 18.39], [2.02, 0.38, 18.71], [0.67, 1.87, 20.43], [-0.68, 4.12, 20.79], [2.03, 0.74, 22.48], [0.68, 2.98, 22.84], [-0.68, 4.47, 24.56], [2.03, 1.86, 24.88], [0.68, 3.34, 26.58], [3.38, 3.34, 2.28], [4.73, 1.85, 3.98], [2.03, 4.47, 4.3], [3.38, 2.98, 6.03], [4.73, 0.74, 6.37], [2.02, 4.11, 8.09], [3.37, 1.87, 8.44], [4.73, 0.38, 10.15], [2.01, 3.0, 10.48], [3.39, 1.5, 12.16], [3.38, 4.1, 12.55], [2.01, 2.68, 14.44], [3.4, 0.42, 14.43], [3.38, 4.1, 16.32], [3.39, 1.5, 16.69], [2.01, 3.01, 18.37], [4.74, 0.38, 18.71], [3.38, 1.87, 20.43], [2.03, 4.11, 20.77], [4.73, 0.74, 22.49], [3.38, 2.99, 22.83], [2.03, 4.47, 24.56], [4.73, 1.86, 24.88], [3.38, 3.34, 26.58], [6.08, 3.35, 2.28], [7.44, 1.86, 3.98], [4.73, 4.47, 4.3], [6.08, 2.98, 6.03], [7.44, 0.74, 6.37], [4.73, 4.11, 8.09], [6.08, 1.86, 8.43], [7.43, 0.38, 10.14], [4.74, 2.98, 10.49], [6.08, 1.51, 12.27], [6.07, 4.07, 12.57], [4.8, 2.64, 14.43], [6.08, 4.08, 16.29], [6.08, 1.5, 16.59], [4.74, 2.98, 18.38], [7.43, 0.38, 18.71], [6.08, 1.86, 20.43], [4.73, 4.11, 20.78], [7.44, 0.74, 22.49], [6.08, 2.99, 22.83], [4.73, 4.47, 24.56], [7.44, 1.86, 24.88], [6.08, 3.34, 26.58], [8.79, 3.34, 2.28], [10.14, 1.85, 3.98], [7.43, 4.47, 4.3], [8.79, 2.98, 6.03], [10.14, 0.74, 6.38], [7.44, 4.11, 8.08], [8.78, 1.87, 8.43], [10.14, 0.38, 10.15], [7.42, 2.98, 10.49], [8.78, 1.5, 12.16], [8.79, 4.09, 12.54], [7.36, 2.65, 14.43], [8.76, 0.43, 14.44], [8.79, 4.1, 16.32], [8.78, 1.5, 16.7], [7.42, 2.98, 18.38], [10.14, 0.38, 18.71], [8.79, 1.87, 20.43], [7.44, 4.11, 20.78], [10.14, 0.74, 22.48], [8.79, 2.99, 22.83], [7.44, 4.47, 24.56], [10.14, 1.86, 24.88], [8.79, 3.34, 26.58], [11.49, 3.34, 2.28], [12.84, 1.86, 3.98], [10.14, 4.47, 4.3], [11.49, 2.98, 6.03], [12.84, 0.74, 6.38], [10.14, 4.11, 8.09], [11.49, 1.87, 8.43], [12.84, 0.38, 10.15], [10.15, 3.01, 10.5], [11.49, 1.5, 12.17], [11.49, 4.09, 12.56], [10.16, 2.68, 14.44], [11.46, 0.41, 14.43], [11.5, 4.1, 16.3], [11.49, 1.51, 16.69], [10.15, 3.01, 18.37], [12.84, 0.38, 18.72], [11.49, 1.87, 20.43], [10.14, 4.11, 20.77], [12.84, 0.74, 22.48], [11.49, 2.98, 22.84], [10.14, 4.47, 24.56], [12.84, 1.86, 24.88], [11.49, 3.34, 26.58], [0.66, 4.09, 12.57]], "top_of_the_easiest_route_A": [[2.03, 2.2, 0.0], [0.68, 4.43, 0.0], [0.68, 0.77, 1.88], [0.68, 0.77, 26.98], [4.73, 2.2, 0.0], [3.38, 4.43, 0.0], [3.38, 0.77, 1.88], [3.38, 0.77, 26.98], [7.44, 2.2, 0.0], [6.08, 4.43, 0.0], [6.08, 0.77, 1.88], [6.08, 0.77, 26.98], [10.14, 2.2, 0.0], [8.79, 4.43, 0.0], [8.79, 0.77, 1.88], [8.79, 0.77, 26.98], [12.84, 2.2, 0.0], [11.49, 4.43, 0.0], [11.49, 0.77, 1.88], [11.49, 0.77, 26.98], [0.67, 3.34, 2.28], [2.03, 1.84, 3.98], [-0.68, 4.46, 4.3], [0.68, 2.97, 6.02], [2.02, 0.73, 6.36], [-0.7, 4.09, 8.1], [0.67, 1.85, 8.42], [2.04, 0.35, 10.13], [-0.69, 2.96, 10.48], [0.73, 1.48, 12.12], [0.67, 4.06, 12.55], [-0.67, 2.7, 14.47], [0.65, 4.16, 16.34], [0.68, 1.55, 16.71], [-0.7, 3.04, 18.38], [2.04, 0.41, 18.72], [0.67, 1.89, 20.44], [-0.68, 4.14, 20.78], [2.02, 0.76, 22.49], [0.68, 3.0, 22.84], [-0.68, 4.48, 24.56], [2.03, 1.86, 24.88], [0.67, 3.35, 26.58], [3.38, 3.34, 2.28], [4.73, 1.84, 3.98], [2.03, 4.46, 4.3], [3.38, 2.96, 6.03], [4.73, 0.73, 6.36], [2.02, 4.08, 8.08], [3.38, 1.84, 8.43], [4.72, 0.35, 10.13], [2.06, 2.97, 10.46], [3.38, 1.01, 13.44], [3.37, 3.9, 12.59], [1.98, 2.8, 14.55], [3.38, 4.14, 16.32], [3.38, 1.52, 16.56], [2.04, 3.01, 18.38], [4.72, 0.41, 18.72], [3.38, 1.89, 20.43], [2.02, 4.13, 20.78], [4.73, 0.76, 22.49], [3.38, 3.0, 22.84], [2.03, 4.48, 24.56], [4.73, 1.86, 24.88], [3.38, 3.35, 26.58], [6.08, 3.34, 2.28], [7.44, 1.84, 3.98], [4.73, 4.46, 4.3], [6.08, 2.97, 6.02], [7.43, 0.72, 6.38], [4.73, 4.08, 8.08], [6.08, 1.85, 8.42], [7.43, 0.35, 10.14], [4.7, 2.97, 10.47], [6.01, 1.47, 12.15], [6.08, 4.06, 12.54], [4.77, 2.79, 14.54], [6.01, 0.44, 14.41], [6.1, 4.16, 16.34], [6.07, 1.54, 16.69], [4.72, 3.01, 18.37], [7.44, 0.42, 18.72], [6.08, 1.89, 20.44], [4.73, 4.13, 20.78], [7.43, 0.76, 22.49], [6.08, 3.0, 22.84], [4.73, 4.48, 24.56], [7.44, 1.86, 24.88], [6.08, 3.35, 26.58], [8.79, 3.34, 2.28], [10.14, 1.85, 3.98], [7.44, 4.46, 4.3], [8.78, 2.97, 6.02], [10.14, 0.71, 6.38], [7.45, 4.09, 8.1], [8.79, 1.84, 8.42], [10.14, 0.33, 10.16], [7.44, 2.96, 10.48], [8.78, 1.44, 12.13], [8.75, 3.97, 12.53], [7.42, 2.68, 14.46], [8.78, 0.46, 14.42], [8.79, 4.12, 16.33], [8.79, 1.54, 16.71], [7.45, 3.04, 18.38], [10.14, 0.41, 18.73], [8.79, 1.9, 20.45], [7.44, 4.14, 20.78], [10.14, 0.76, 22.49], [8.79, 3.0, 22.84], [7.44, 4.48, 24.56], [10.14, 1.87, 24.88], [8.79, 3.35, 26.58], [11.49, 3.34, 2.28], [12.84, 1.84, 3.98], [10.14, 4.46, 4.3], [11.49, 2.97, 6.02], [12.85, 0.72, 6.37], [10.14, 4.08, 8.06], [11.49, 1.84, 8.42], [12.84, 0.35, 10.14], [10.14, 2.98, 10.46], [11.5, 1.44, 12.13], [11.52, 3.97, 12.54], [10.14, 2.72, 14.42], [11.5, 0.46, 14.42], [11.48, 4.13, 16.32], [11.49, 1.55, 16.71], [10.14, 3.03, 18.4], [12.84, 0.42, 18.72], [11.49, 1.89, 20.45], [10.14, 4.14, 20.79], [12.84, 0.76, 22.49], [11.49, 3.0, 22.84], [10.14, 4.49, 24.56], [12.84, 1.86, 24.88], [11.49, 3.35, 26.58], [0.74, 0.44, 14.4]]}, "run_times": ["search for forms and paths on the learned potential PET-MAD, 17 runs (95 to 140 atoms): 2 to 2,292 s each on 8 vCPUs (AMD EPYC, Intel Xeon).", "search for forms and paths on the learned potential PET-MAD, 2 runs (139 to 141 atoms): 628 to 3,279 s each on 16 vCPUs (Intel Xeon).", "force constants on the learned potential PET-MAD, from which DFT's optimiser starts, 18 runs (139 to 140 atoms): 32 to 149 s each on 8 vCPUs (AMD EPYC, Intel Xeon).", "r²SCAN relaxations of forms, paths and saddles in the DFT code, 19 runs (139 to 140 atoms): 14 to 122 s each on one H100.", "r²SCAN single point, with a search for lower electronic states, in the DFT code, 21 runs (95 to 140 atoms): 33 to 83 s each on one H100.", "PBEsol stresses of the perfect crystal, for its lattice, in the DFT code (2 atoms): 13 s on 16 vCPUs (AMD EPYC).", "PBEsol single point, with a search for lower electronic states, in the DFT code, 6 runs (139 to 140 atoms): 22 to 29 s each on one H100.", "RPBE stresses of the perfect crystal, for its lattice, in the DFT code (2 atoms): 13 s on 16 vCPUs (AMD EPYC).", "RPBE single point, with a search for lower electronic states, in the DFT code, 6 runs (139 to 140 atoms): 23 to 33 s each on one H100.", "PBEsol single point, with a search for lower electronic states, in the DFT code (140 atoms): 348 s on 16 vCPUs (AMD EPYC).", "RPBE single point, with a search for lower electronic states, in the DFT code (140 atoms): 343 s on 16 vCPUs (AMD EPYC).", "r²SCAN relaxations of forms, paths and saddles in the DFT code, 14 runs (95 to 96 atoms): 239 to 916 s each on 8 vCPUs (AMD EPYC 9755).", "PBEsol single point, with a search for lower electronic states, in the DFT code, 5 runs (95 to 96 atoms): 238 to 627 s each on 8 vCPUs (AMD EPYC, AMD EPYC 9755).", "RPBE single point, with a search for lower electronic states, in the DFT code, 5 runs (95 to 96 atoms): 251 to 609 s each on 8 vCPUs (AMD EPYC, AMD EPYC 9755)."]}